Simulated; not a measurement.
{"formula": "Fr2NaAlSb2", "space_group": "Ibam", "property": "orbital make-up of the electronic states", "method": {"name": "r²SCAN+rVV10, with Löwdin's projections of the states", "program": "our DFT code", "known_error": "In our tests on 61 crystals, our DFT code and VASP agreed within 0.05 eV on a centre and 1 point on a share nine times in ten, but another choice of orbitals often changes a share by 10 to 60% of itself, and typically moves a centre by 0.1 eV, or by 0.3 for an early metal's d and 0.7 for a metal's p."}, "notes": ["Our DFT code projects the states on free atoms' orbitals, made orthogonal by Löwdin's method, and our own script averages over energy, so counts and shares are approximate.", "A shell's centre is the mean energy of the middle 80% of its filled states, over all its element's atoms, and its marks are the means around their 10% and 90% points. Its count includes its share of the bonds, so a formally empty shell has one too.", "Energies are from the valence-band top, and states are counted down to −17 eV. A shell may have gaps between its marks, so its centre is a mean and needn't be a level. Weight in a distant band can pull a mark far out, and the centre too.", "The shares of the highest filled and the lowest empty state are means over any states that are degenerate with them. Those within 0.3 eV can differ, since a flatter band nearby can outweigh that state.", "These states are calculated without spin–orbit coupling, which would split Sb 5p.", "The remaining notes are on the crystal's structure and ground state.", "Nearly all the compounds of Fr from which the hull is built are copies of like elements' compounds, so a missing competing phase is likelier than usual.", "The gap in r²SCAN+rVV10 is typically 20 to 30% too narrow, by our tests.", "With spin–orbit coupling a gap in r²SCAN+rVV10 is usually too narrow, so it needn't be nearer the real one than the gap without."], "caution": "Some of these results are doubtful; see the notes after them.", "values": {"filled_shells": {"Al 3p": {"electrons_per_atom": 2.0, "centre_eV": null, "lower_mark_eV": null, "upper_mark_eV": -1.0}, "Sb 5s": {"electrons_per_atom": 1.6, "centre_eV": -8.26, "lower_mark_eV": -9.7, "upper_mark_eV": -4.9}, "Sb 5p": {"electrons_per_atom": 4.3, "centre_eV": -1.31, "lower_mark_eV": -3.7, "upper_mark_eV": -0.2}}, "shares_within_0.3_eV_of_the_valence_band_top_percent": {"Sb 5p": 91, "Al 3p": 1, "the rest": 7}, "shares_within_0.3_eV_of_the_conduction_band_bottom_percent": {"Sb 5p": 17, "Al 3p": 5, "Sb 5s": 2, "the rest": 76}, "shares_of_the_highest_filled_state_percent": {"Sb 5p": 95, "the rest": 5}, "shares_of_the_lowest_empty_state_percent": {"Sb 5p": 14, "Al 3p": 5, "Sb 5s": 2, "the rest": 79}}, "structure": {"cell": {"a": 7.324, "b": 17.28, "c": 7.105}, "sites": [["Fr", "8j", 0.2259, 0.1744, 0], ["Na", "4a", 0, 0, 0.25], ["Al", "4b", 0.5, 0, 0.25], ["Sb", "8j", 0.2039, 0.4143, 0]], "relaxed_in": "r²SCAN+rVV10", "starting_structure": "a guess, made by putting other elements into another crystal's structure, with its cell estimated from like compounds, by learned potentials and a fit to DFT's volumes"}, "ground_state": {"method": "r²SCAN+rVV10", "program": "our DFT code", "energy_above_hull_meV_per_atom": 0, "magnetic_order": "none"}, "notes_on_the_results": {"notes": ["Part of Al 3p lies far down, among the s bands, which pull its lower mark down to −9.0 eV, and can pull its centre too, which comes out at −3.67 eV, so neither is given as a value.", "The rest of the states lies in shells that aren't named, such as most elements' outer s, or in no orbital, as between the atoms. At the conduction-band bottom it is so large that the named shells are a poor description. Most metals' empty p shells aren't projected on, so their neighbours' counts and shares take in part of that weight."]}, "run_times": {"this_property": ["Our DFT code, r²SCAN+rVV10 single point with density of states (12 atoms, 4×4×4 k-mesh, 9×9×9 k-mesh for the density of states): 62 s on 16 vCPUs (Intel Xeon)."]}}